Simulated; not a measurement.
{"material": "amorphous As₄₁Ge₁₀Se₄₉", "family": "chalcogenide glasses", "design": {"Ge": 10, "As": 41, "Sb": 0, "Si": 0, "Ga": 0, "chalcogens": {"Se": 100}}, "nominal_atomic_percent": {"As": 41, "Ge": 10, "Se": 49.0}, "method": "One small cell of this glass, which a learned potential quenched from the melt. r²SCAN-D3 in the DFT code relaxed the atoms without spin, in a cell whose volume the potential had set, and HSE06 was run on the result. A gap lies between a cell's highest filled and lowest empty levels at Γ. The gap without tail states leaves about four orbitals per hundred atoms out of each band. The formation energy is from the elements' crystals, with no correction. The quench is many orders of magnitude faster than any real melt's, and the glass has no hydrogen or pores, so a deposited film may be denser or lighter. This composition may crystallise or unmix when it is really melted. In tests r²SCAN-D3 lowered the potential's resting cells by 20 to 75 meV/atom, so the potential's structures are approximate.", "check_against_measurements": "None of these values has been checked against measurements.", "atoms_in_the_cell": {"As": 32, "Ge": 8, "Se": 39}, "shows_crystalline_order": false, "formation_energy_ev_per_atom": -0.036, "r2scan_gap_ev": 0.716, "r2scan_gap_without_tail_states_ev": 1.598, "hse06_gap_ev": 1.022, "hse06_gap_without_tail_states_ev": 2.07, "relaxation": {"converged": true, "steps": 26, "energy_change_ev": -2.336, "largest_force_left_ev_per_angstrom": 0.06}, "structure_from_the_learned_potential": {"cubic_cell_side_angstrom": 13.339, "positions_angstrom": {"As": [[4.648, 11.705, 8.07], [8.099, 3.715, 3.35], [2.822, 9.185, 9.222], [5.834, 3.438, 11.606], [2.608, 9.067, 1.858], [6.494, 11.509, 2.895], [1.526, 0.808, 2.627], [2.383, 9.073, 4.929], [7.603, 10.751, 10.722], [1.039, 2.258, 0.611], [0.057, 10.951, 10.487], [9.591, 5.633, 4.015], [7.686, 12.061, 0.739], [6.011, 5.077, 8.515], [13.282, 8.727, 4.425], [9.056, 7.483, 2.445], [0.156, 9.671, 12.619], [1.724, 0.7, 7.274], [5.09, 8.761, 1.578], [12.692, 13.021, 11.74], [8.34, 7.042, 5.661], [11.47, 3.514, 6.471], [1.876, 6.101, 7.856], [9.36, 2.15, 11.711], [0.382, 11.868, 2.532], [5.297, 1.238, 3.337], [12.206, 2.12, 8.464], [11.904, 2.16, 0.584], [5.752, 0.921, 11.776], [9.208, 7.992, 8.917], [10.369, 6.792, 7.085], [4.369, 12.03, 5.599]], "Ge": [[4.898, 8.146, 8.39], [2.679, 6.659, 1.25], [7.346, 13.175, 10.151], [5.416, 5.402, 3.115], [12.082, 0.555, 5.124], [12.571, 6.083, 1.874], [11.131, 10.083, 10.202], [1.652, 8.469, 7.173]], "Se": [[11.653, 12.072, 3.712], [1.178, 2.766, 8.427], [7.03, 1.038, 0.455], [12.719, 9.008, 6.794], [9.833, 10.255, 8.214], [6.956, 4.701, 1.456], [11.564, 3.174, 11.742], [6.019, 6.92, 10.066], [0.103, 6.352, 4.125], [6.284, 4.096, 4.914], [9.501, 0.758, 9.76], [12.322, 11.611, 0.469], [9.735, 4.591, 7.794], [0.774, 5.993, 0.026], [6.211, 9.609, 7.164], [12.581, 13.19, 7.437], [11.26, 4.06, 1.972], [2.021, 7.041, 10.086], [9.156, 8.926, 4.406], [6.395, 0.034, 8.0], [4.163, 1.078, 5.519], [4.492, 3.571, 9.599], [4.244, 6.226, 6.975], [7.311, 0.121, 4.057], [6.11, 10.952, 12.625], [1.512, 0.604, 12.265], [2.461, 10.121, 12.998], [11.181, 7.984, 1.41], [4.661, 6.955, 13.322], [2.703, 12.992, 9.176], [9.713, 10.939, 11.912], [10.102, 1.825, 5.436], [0.416, 2.053, 4.337], [3.132, 4.889, 2.796], [4.4, 12.538, 2.311], [11.084, 7.709, 10.421], [8.016, 3.903, 10.675], [5.521, 7.703, 3.719], [2.054, 11.403, 5.461]]}}, "structure_relaxed_by_dft": {"cubic_cell_side_angstrom": 13.339, "positions_angstrom": {"As": [[4.946, 11.824, 8.39], [8.272, 3.707, 3.043], [3.143, 8.844, 9.169], [5.501, 3.293, 11.52], [2.581, 8.875, 1.763], [6.16, 11.453, 2.931], [1.213, 0.795, 2.669], [2.544, 8.948, 4.904], [7.829, 10.879, 10.78], [0.913, 2.392, 0.547], [0.17, 11.293, 10.69], [9.53, 5.654, 3.959], [7.354, 12.191, 0.848], [6.374, 4.792, 8.423], [0.048, 8.64, 4.578], [8.936, 7.45, 2.406], [0.007, 9.953, 12.916], [1.845, 0.489, 7.363], [5.053, 8.513, 1.435], [12.741, 0.236, 11.174], [8.122, 7.011, 5.568], [11.432, 3.814, 6.845], [2.557, 5.605, 7.795], [9.224, 2.404, 11.912], [13.323, 11.989, 2.93], [4.301, 0.959, 3.259], [12.198, 2.007, 8.586], [11.808, 2.27, 0.413], [5.565, 0.805, 11.681], [9.296, 8.397, 8.917], [10.126, 6.985, 7.029], [4.428, 11.832, 5.979]], "Ge": [[5.309, 8.082, 8.233], [2.62, 6.461, 1.121], [7.453, 13.286, 10.239], [5.422, 5.183, 2.919], [11.705, 0.952, 5.162], [12.493, 6.013, 1.851], [11.274, 10.389, 10.298], [2.069, 7.952, 7.115]], "Se": [[11.09, 12.79, 3.482], [1.176, 2.628, 8.137], [6.404, 1.058, 0.594], [13.083, 8.38, 6.981], [10.057, 10.629, 8.248], [6.991, 4.755, 1.218], [11.268, 3.663, 11.839], [6.499, 6.748, 9.837], [0.247, 6.3, 3.971], [6.321, 3.723, 4.563], [9.49, 1.128, 9.914], [12.907, 12.106, 0.56], [9.888, 4.931, 8.288], [0.614, 5.926, 13.28], [6.58, 9.504, 6.994], [11.946, 13.326, 7.333], [11.513, 3.852, 2.252], [2.614, 6.61, 9.953], [9.144, 8.869, 4.404], [6.717, 0.053, 7.994], [3.882, 0.911, 5.888], [4.676, 3.304, 9.248], [4.772, 6.014, 6.848], [6.613, 0.277, 3.869], [6.197, 10.861, 12.58], [1.488, 1.225, 11.902], [2.395, 9.661, 12.833], [10.992, 7.698, 1.155], [4.618, 6.774, 13.143], [3.207, 13.318, 9.276], [9.816, 11.136, 12.082], [9.909, 2.452, 5.549], [0.518, 1.948, 4.636], [3.176, 4.582, 2.518], [3.839, 12.105, 2.479], [11.311, 8.008, 10.27], [7.748, 4.186, 11.156], [5.524, 7.462, 3.598], [2.166, 10.999, 6.136]]}}, "run_times": ["a learned potential's quench at 0.5 K/ps in LAMMPS, 4 melts to a run, 4 runs (400 atoms): 5,390 to 6,005 s each on 4 vCPUs (AMD EPYC).", "a learned potential's quench of 6 small cells in LAMMPS (78 atoms): 207 s on 4 vCPUs (AMD EPYC).", "r²SCAN-D3 relaxation, 6 runs (78 to 82 atoms): 76 to 284 s each on 16 vCPUs (AMD EPYC).", "r²SCAN-D3 single point, 6 runs (78 to 82 atoms): 10 to 14 s each on 16 vCPUs (AMD EPYC, Intel Xeon).", "HSE06 single point, 6 runs (78 to 82 atoms): 26 to 61 s each on 16 vCPUs (AMD EPYC, Intel Xeon)."]}